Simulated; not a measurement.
{"formula": "Ba3Ni3Ga8", "space_group": "Immm", "property": "orbital make-up of the electronic states", "method": {"name": "r²SCAN, with Löwdin's projections of the states", "program": "our DFT code", "known_error": "In our tests on 61 crystals, our DFT code and VASP agreed within 0.05 eV on a centre and 1 point on a share nine times in ten, but another choice of orbitals often changes a share by 10 to 60% of itself, and typically moves a centre by 0.1 eV, or by 0.3 for an early metal's d and 0.7 for a metal's p."}, "notes": ["Our DFT code projects the states on free atoms' orbitals, made orthogonal by Löwdin's method, and our own script averages over energy, so counts and shares are approximate.", "A shell's centre is the mean energy of the middle 80% of its filled states, over all its element's atoms, and its marks are the means around their 10% and 90% points. Its count includes its share of the bonds, so a formally empty shell has one too.", "Energies are from the Fermi level, and states are counted down to −12 eV, or −17 for Ba 5p, Ga 4s and Ga 4p. A shell may have gaps between its marks, so its centre is a mean and needn't be a level. Weight in a distant band can pull a mark far out, and the centre too.", "Densities of states are of both spins, and are converged to about 5%, except beside narrow peaks and in dips. Those at the Fermi level are averaged over about 0.1 eV, so beside a steep edge they take in its tail.", "The rest of the states lies in shells that aren't named, such as most elements' outer s, or in no orbital, as between the atoms. Most metals' empty p shells aren't projected on, so their neighbours' counts and shares take in part of that weight.", "The empty d shell of Ba is projected on for the shares, and not for the counts.", "The d shell of Ba is wide enough to take in part of the neighbours' states, so its weight at the Fermi level can be too high.", "These states are calculated without spin–orbit coupling, which would split Ba 5p."], "caution": "The crystal's structure or ground state is in some doubt; see the notes after the results.", "structure": {"cell": {"a": 4.286, "b": 11.422, "c": 12.202}, "sites": [["Ba", "2a", 0, 0, 0], ["Ba", "4i", 0, 0, 0.3099], ["Ni", "2d", 0.5, 0, 0.5], ["Ni", "4h", 0, 0.2315, 0.5], ["Ga", "8l", 0, 0.302, 0.1048], ["Ga", "8l", 0, 0.3193, 0.3246]], "relaxed_in": "r²SCAN", "starting_structure": "a guess, made by putting other elements into a known structure and scaling its cell"}, "values": {"filled_shells": {"Ba 5p": {"electrons_per_atom": 5.9, "centre_eV": -13.57, "lower_mark_eV": -14.3, "upper_mark_eV": -12.3}, "Ni 3d": {"electrons_per_atom": 9.0, "centre_eV": -1.6, "lower_mark_eV": -2.7, "upper_mark_eV": -0.7}, "Ga 4s": {"electrons_per_atom": 1.2, "centre_eV": -6.26, "lower_mark_eV": -9.3, "upper_mark_eV": -2.1}, "Ga 4p": {"electrons_per_atom": 2.4, "centre_eV": -2.98, "lower_mark_eV": -8.4, "upper_mark_eV": -0.5}}, "states_at_the_fermi_level_per_eV_per_atom": 0.34, "mean_states_per_eV_per_atom_in_ranges_from_the_fermi_level": {"−1.5 to 0 eV": 0.94, "−0.3 to 0 eV": 0.39, "0 to 0.3 eV": 0.38, "0 to 1.5 eV": 0.43}, "shares_at_the_fermi_level_percent": {"Ga 4p": 43, "Ni 3d": 25, "Ba 5d": 20, "Ga 4s": 6, "the rest": 6}, "states_at_the_fermi_level_per_eV_per_atom_of_its_element": {"Ba 5d": 0.32, "Ni 3d": 0.4, "Ga 4s": 0.037, "Ga 4p": 0.26}}, "ground_state": {"method": "r²SCAN", "program": "our DFT code", "energy_above_hull_meV_per_atom": 140, "magnetic_order": "none"}, "notes_on_the_results": {"notes": ["Within 1.5 eV of the Fermi level the density of states, per eV and atom and averaged over about 0.1 eV, is highest (2.01) at −1.25 eV. It stays above half of that from −2.28 to −1.07 eV, which reaches beyond those 1.5 eV. Within 1.5 eV of the Fermi level it is lowest (0.27) at +0.60 eV.", "The remaining notes are on the crystal's structure and ground state.", "The crystal's relaxation moved far from the starting structure."]}, "run_times": {"this_property": ["Our DFT code, r²SCAN single point with density of states, 2 runs (14 atoms, 9×9×9 k-mesh, 16×16×16 k-mesh for the density of states): 96 s to 3.9 min each on 16 vCPUs.", "Of these, the runs added for the analysis of the shells (methods run: r²SCAN) used 26 vCPU-minutes.", "Of these, the runs added for the analysis of the Fermi level (methods run: r²SCAN) used 63 vCPU-minutes.", "A calculation may also rest on runs that weren't added for it."]}}